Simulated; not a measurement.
{"reaction": "WH3Cl2 + H2 → WH4Cl + HCl", "what": "Hydrogenolysis in the gas: one H of H2 takes the place of Cl on W, and that leaves with the other.", "about": "One reaction of two uncharged molecules in the gas. The first is a precursor for atomic layer or chemical vapour deposition, a fragment of one or the product of its earlier exchanges, and the other a co-reactant, etchant, by-product or radical that it may meet. Such reactions run where doses overlap, and are only analogues of those on a surface. The reaction was listed by rule, so the same pair may react faster in another way, and its molecules may never have been made. Each is taken as a monomer, though some, such as BH3 and many of Al's, dimerise. Formulas show which atoms are joined, and no multiple bonds.", "method": {"program": "PySCF 2.15.1, in Gaussian basis sets with density fitting. Elements beyond Kr have scalar-relativistic core potentials, and lighter ones no relativity.", "search": "The learned potential OrbMol-v2 searched each molecule's shapes, conformers and spins. It sought the path from random guesses with the bonds half made, and by drawing the free molecules together, and followed each saddle down on both sides. Isomers of one complex are taken to interconvert freely.", "structures": "The lowest few forms of each molecule and the lowest path's saddles were relaxed in ωB97X-D3(BJ), in def2-TZVP with def2-SVP on C and H. So were that path's intermediates, and the reactants' complex and the deepest one where the potential binds them by over 34 kJ/mol, in one whole spin. That functional also gave the harmonic vibrations (by finite differences), the dipoles, the Mayer bond orders and the Hirshfeld charges, whose free atoms are spherical, spin-restricted Hartree–Fock ones.", "energies": "Single points on those structures in def2-TZVPD, with no counterpoise correction. ωB97M-V is the main method, and each molecule has the spin that is lowest in it. Open shells are unrestricted, and so is a singlet saddle, pair's complex or molecule with a partly filled d shell, where ωB97X-D3(BJ) finds that lower. Those states were tested for stability only in that functional, from which the others start. The d⁰ molecules of Cr, Ru and Os were tested too, unless a doubt says otherwise, but are taken as open shells only where all four functionals prefer that by 8 kJ/mol or more, since exact exchange favours it. Other singlet molecules are restricted and untested. r²SCAN has no exact exchange, and usually puts barriers too low. Spin–orbit coupling is left out, but for the levels of free O, OH and halogen atoms, which are from separate first-order PBE0 runs in our DFT code.", "CCSD(T)": "On restricted Hartree–Fock orbitals with a frozen core, in def2-TZVPP, plus MP2's change on going to def2-QZVPP. It isn't extrapolated to a complete basis. Transition metals' outer s and p shells, and the d shells of Ga to Br and In to I, are correlated in these valence bases with no counterpoise correction, which overbinds their saddles and complexes (by up to 26 kJ/mol, or 39%, in a few tests in MP2).", "thermal_terms": "Ideal gases at 1 bar, of rigid rotors with unscaled harmonic vibrations, each in one conformer. The entropy of modes under about 100 cm⁻¹ is damped by Grimme's formula. All the methods share these terms.", "rates": "Transition-state theory from the free reactants over each saddle, with Eckart's tunnelling. That is in series with their meeting, as hard spheres 5 Å across, and with the products' parting, by detailed balance with such a meeting (or for a single product, with its falling apart at kT/h). They're forward rates, in the limit of high pressure, with any complex in a steady state. An error of 10 kJ/mol changes one eightfold at 300 °C. The shared entropies' error can be tenfold too, and isn't in the spread."}, "known_errors": ["Against measurements on small molecules, ωB97M-V missed three of our five marks. Its reaction enthalpies are off by 7 kJ/mol on average (8%) in 27 cases with no transition metal, which passed, and by 20 (24%) in 14 with one, which missed. Its 16 rates of abstraction are off threefold on average, which passed. Its 12 other rates are off twentyfold, and their changes between like cases by 106%, which missed. The worst are its only two of transition metals: Ti(NMe2)4 with NH3 is ten million times too slow, for no known reason, and Fe(CO)4 with H2, which changes spin, 20,000 times too fast. Its 20 activation energies are off by 7 kJ/mol (42%), which missed. In that order CCSD(T), which lacks that Ti case, is off by 6%, 16%, elevenfold, eightfold and 21%. Four more cases have no calculated rate. Nearly all the rates are of silanes and germanes, and none is of Mo, W, Ru, Rh or Ir, nor of an exchange between centres, a silylation, an addition to an oxo or a transfer of O.", "In 47 random cases with a rate, most of them small, a separate search from other random starts gave one over ten times higher in 1 (2%), by 300,000 times, and over ten times lower in 2.", "DFT refines only the potential's lowest saddle for a stage, unless that fails. "], "molecules": {"WH3Cl2": {"spin": "doublet", "reacting_bonds": ["W–Cl 2.24 Å, order 1.19"], "charges_e": ["W +0.41"], "dipole_D": 0.07, "symmetry_number": 2}, "H2": {"spin": "singlet", "reacting_bonds": ["H–H 0.76 Å, order 1.00"], "dipole_D": 0.0, "symmetry_number": 2}, "WH4Cl": {"spin": "doublet", "reacting_bonds": ["W–H 1.70 Å, order 0.98"], "charges_e": ["W +0.42"], "dipole_D": 0.67, "symmetry_number": 1}, "HCl": {"spin": "singlet", "reacting_bonds": ["H–Cl 1.28 Å, order 0.99"], "dipole_D": 1.26, "symmetry_number": 1}}, "reaction_enthalpy_at_298_K_kJ_mol": {"ωB97M-V": 137.1, "PW6B95-D3(BJ)": 145.7, "PBE0-D3(BJ)": 139.9, "r²SCAN-D4": 148.3, "CCSD(T)": 142.0, "range": "11.2 kJ/mol, 8% of their mean size", "signs": "agree"}, "of_which_zero_point_kJ_mol": 4.0, "reaction_entropy_at_298_K_J_mol_K": 28.5, "ωB97M-V_reaction_free_energy_at_1_bar_kJ_mol": {"100 °C": 126.3, "200 °C": 123.5, "300 °C": 120.8, "400 °C": 118.2}, "paths": [{"whole_spin": "doublet", "tries": 216, "path": "The lowest that one search found. A lower one may exist.", "another_search": "Those tries were in two searches, of which the other gave a fall through the same pass as a saddle here, and so only a ceiling on this rate.", "stages": [{"saddle_between": "the reactants' complex and the products' complex, by descents in DFT", "imaginary_mode_cm-1": "409i", "enthalpy_over_the_free_reactants_at_298_K_kJ_mol": {"ωB97M-V": 126.0, "PW6B95-D3(BJ)": 125.8, "PBE0-D3(BJ)": 112.1, "r²SCAN-D4": 116.3, "CCSD(T)": 123.9, "range": "13.9 kJ/mol, 12% of their mean size", "signs": "agree"}, "of_which_zero_point_kJ_mol": 10.5, "entropy_at_298_K_J_mol_K": -117.8, "parting": ["W–Cl 2.64 Å, order 0.50", "H–H 1.13 Å, order 0.25"], "forming": ["W–H 1.79 Å, order 0.66", "H–Cl 1.45 Å, order 0.57"], "other_bonds_between_the_two": ["W–H 2.06 Å, order 0.16"], "charge_on_the_first_reactants_atoms_e": -0.04, "spin_on_them": 0.98, "structure_Å": "W 0.00 0.00 0.00; Cl -2.24 0.66 1.22; Cl 2.01 -0.08 -0.96; H 0.30 -0.02 1.66; H -1.07 -1.05 -0.75; H -0.40 -1.46 0.68; H -1.79 1.02 -0.11; H -1.07 1.05 -0.98"}]}], "rates": {"°C": [100, 200, 300, 400], "log10_rate_constant_cm3_per_molecule_and_s": {"ωB97M-V": [-30.2, -26.4, -23.9, -22.1], "PW6B95-D3(BJ)": [-30.2, -26.4, -23.9, -22.1], "PBE0-D3(BJ)": [-28.4, -24.9, -22.6, -21.1], "r²SCAN-D4": [-29.1, -25.4, -23.0, -21.4], "CCSD(T)": [-30.0, -26.2, -23.7, -22.0], "range": [1.8, 1.5, 1.3, 1.0]}, "ωB97M-V_log10_chance_per_collision": [-21.4, -17.6, -15.2, -13.5], "ωB97M-V_limited_at_300_°C_by": "a saddle", "ωB97M-V_tunnelling_factor_at_the_highest_saddle": [1.0, 1.0, 1.0, 1.0]}, "doubts": ["An open 5d shell has strong spin–orbit coupling, which is left out, and can move these energies by tens of kJ/mol."], "run_times": ["search over shapes, conformers and spins, with the learned potential OrbMol-v2, 4 runs (2 to 6 atoms): 10 to 18 s each on 4 vCPUs (AMD EPYC, Intel Xeon).", "ωB97X-D3(BJ) relaxations and vibrations, and single points in four functionals, in PySCF, 4 runs (6 atoms): 172 to 497 s each on 16 vCPUs (AMD EPYC, Intel Xeon).", "search for forms with the ligands in other places, with the learned potential OrbMol-v2, 2 runs (6 atoms): 26 to 32 s each on 4 vCPUs (AMD EPYC, Intel Xeon).", "ωB97X-D3(BJ) relaxations and vibrations, and single points in four functionals, in PySCF, 2 runs (2 atoms): 8 s each on 4 vCPUs (AMD EPYC).", "search for a reaction's path, with the learned potential OrbMol-v2, 2 runs (8 atoms): 130 to 448 s each on 16 vCPUs (AMD EPYC, Intel Xeon).", "ωB97X-D3(BJ) saddle search and vibrations, and single points in four functionals, in PySCF (8 atoms): 2,541 s on 4 vCPUs (Intel Xeon).", "CCSD(T) in a triple-zeta basis, and MP2 in that and a quadruple-zeta one, in PySCF, 3 runs (6 to 8 atoms): 167 to 1,509 s each on 8 vCPUs (AMD EPYC).", "ωB97X-D3(BJ) single points along a path, in PySCF (8 atoms): 565 s on 4 vCPUs (AMD EPYC).", "CCSD(T) in a triple-zeta basis, and MP2 in that and a quadruple-zeta one, in PySCF, 2 runs (2 atoms): 4 s each on 4 vCPUs (AMD EPYC)."]}